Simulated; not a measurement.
{"material": "Fm-3m GeTe(100) on P6₃mc InN(11-20)", "family": "junctions of semiconductors and insulators", "design": {"substrate": "InN", "film": "GeTe Fm-3m", "fit": 1}, "method": "One abrupt interface between two stoichiometric slabs in vacuum, at 0 K, with the film strained to the substrate. The bulk runs that line the slabs up are on that build too, but HSE06's edges are from an earlier one, and keep the places that they have there against the middle of r²SCAN+rVV10's gap. Indices are on the axes of each space group's standard setting. Each crystal was relaxed beforehand in r²SCAN+rVV10 in VASP. The learned potential PET-MAD ranked its faces and endings, and with D3 chose the arrangement, and but for magnetic metals and some other magnets set the film's thinning and inner displacements and each slab's far face, which DFT at first holds as they are. On earlier builds of our DFT code (PAW, 480 eV, dipole correction), r²SCAN+rVV10 first relaxed up to 6 Å on each side of the interface, and the same atoms of each slab alone, for up to three pairs of endings. The reported pair is the one that then had the highest work of separation less the cost of its two cuts, which is the potential's less what the bare slabs gain in DFT. Our DFT code's own optimiser moved every atom of the film, in the joined cell and alone, and the substrate's outer layers in the joined cell. The bare substrate stayed as it was. In the joined cell and the film alone the film also started from the evenly strained crystal's heights, and the lower result counts. Band edges are those of the unstrained bulk crystals in HSE06, plus any spin–orbit shift, lined up by the atoms' potentials in each slab's middle, and followed to the interface along any field there. The spin–orbit shifts of InN and GeTe are HSE06's own, on that build. They're how far the whole zone's edges move, against the mean potential, when the coupling is turned on.", "check_against_measurements": {"summary": "The valence offsets were compared with published measurements on 103 pairs, whatever face was measured, and the conduction offsets on 40, many of them derived from measured gaps. They were 0.91 and 0.93 eV off (root mean square). Half of the valence offsets were within 0.38 eV, but 19 missed by over 1 eV, and the worst by 3.9 eV. Sorted afterwards, those with a face that is said to be made neutral by a partly filled plane, or with a warning of a field, did no better than predicting no change, and those with a gap of over 6 eV were about 1.2 eV off. The work and the dipole are unchecked. About a fifth of the library was added after this comparison: most of its magnets, ordered alloys and semimetals, every crystal of over 24 atoms, and those with Pr, Nd or a noble gas.", "properties": {"valence offset": {"bar": "missed, with a mean error in a change of 0.92 eV, against a bar of 0.35 and 1.76 for predicting no change", "least_change_taken_as_resolved": "0.95 eV"}, "conduction offset": {"bar": "missed, with a mean error in a change of 0.70 eV, against a bar of 0.35 and 1.42 for predicting no change", "least_change_taken_as_resolved": "0.95 eV"}}}, "known_limit": "Our DFT code often warns that a k-mesh, which is shifted off Γ, lacks the crystal's symmetry. For 107 bulk crystals with that warning, the HSE06 gaps were within 0.1 eV of VASP's. Its effect on the slabs is untested.", "warnings": ["Nothing tests how far the two crystals would react in time, or whether this interface could be grown. Other faces, endings or oxygen contents can give very different values."], "caution": "Some of these results are doubtful; see the notes after them.", "substrate": {"formula": "InN", "space_group": "P6_3mc", "lattice_lengths_A": [3.54, 3.54, 5.723], "face": "(11-20)", "cells_in_the_ending": 1, "outer_planes_before_relaxing": "In₂N₂, In₂N₂ at 1.8 Å", "on_the_relaxed_bare_face": "each element's outermost atom lies at a depth of 0.0 Å for N and 0.2 Å for In", "hse06_gap_eV": 0.68, "r2scan_rvv10_gap_without_spin_orbit_coupling_eV": 0.05, "spin_orbit_coupling_included": true, "bare_ionisation_energy_eV": 5.94, "bare_electron_affinity_eV": 5.26}, "film": {"formula": "GeTe", "space_group": "Fm-3m", "lattice_lengths_A": [5.945, 5.945, 5.945], "face": "(100)", "cells_in_the_ending": 1, "outer_planes_before_relaxing": "GeTe, GeTe at 3.0 Å", "on_the_relaxed_bare_face": "each element's outermost atom lies at a depth of 0.0 Å for Te and 0.2 Å for Ge", "note": "The lattice lengths are the unstrained crystal's, and the bare levels the strained film's.", "hse06_gap_eV": 0.26, "r2scan_rvv10_gap_without_spin_orbit_coupling_eV": 0.12, "spin_orbit_coupling_included": true, "bare_ionisation_energy_eV": 4.36, "bare_electron_affinity_eV": 4.09}, "fit": "2 cells of GeTe(100) on 1 of InN(11-20), with [010] along [0001], in 35.1 Å² and 84 atoms; the film is strained by +3.1% and −3.7% in the plane, and started at +0.7% along its normal", "values": {"valence_offset_eV": null, "conduction_offset_eV": null, "work_of_separation_J_per_m2": null, "shortest_distance_across_A": 1.99, "interface_dipole_eV": null, "alignment": null}, "standard_errors": {"valence_offset_eV": null, "conduction_offset_eV": null, "interface_dipole_eV": null}, "definitions": {"valence_offset_eV": "The film's valence edge less the substrate's.", "conduction_offset_eV": "The film's conduction edge less the substrate's.", "work_of_separation_J_per_m2": "The energy to part the interface into two relaxed slabs, with the film still strained.", "shortest_distance_across_A": "The shortest distance between an atom of the substrate and one of the film.", "interface_dipole_eV": "How far joining raises the film's levels against the substrate's, from where a common vacuum level puts them.", "standard_errors": "Rough allowances for a field in a slab, charge in r²SCAN's bands or a semimetal's gap on the k-mesh. They aren't statistical, and leave out the method's own error."}, "search": ["InN ends, before relaxing and in one cell of its face, in In₂N₂, In₂N₂ at 1.8 Å", "GeTe ends, before relaxing and in one cell of its face, in GeTe, GeTe at 3.0 Å"], "other_endings": [], "bonding": "shortest distance across 1.99 Å (Ge–N, the film's atom first); contacts within 1.17 times their covalent radii and 0.7 Å of both atoms' shortest: Ge–N 5.7 per nm² at 1.99 Å, Te–In 5.7 per nm² at 2.79–2.80 Å", "structure": {"cell_A": [[5.723, 0.0, 0.0], [0.0, 6.132, 0.0], [0.0, 0.0, 60.48]], "symbols": "In In N N In In N N In In N N In In N N In In N N In In N N In In N N In In N N In In N N In In N N In In N N In In N N In In N N Ge Te Ge Te Ge Te Ge Te Ge Te Ge Te Ge Te Ge Te Ge Te Ge Te Ge Te Ge Te Ge Te Ge Te Ge Te Ge Te", "substrate_atoms": 52, "positions_from_the_learned_potential_A": [[5.6, 3.88, 8.11], [2.74, 2.25, 8.1], [3.57, 4.13, 7.86], [0.71, 2.0, 7.85], [0.01, 0.99, 9.61], [2.87, 5.14, 9.61], [3.57, 1.03, 9.65], [0.71, 5.1, 9.65], [0.0, 4.08, 11.45], [2.87, 2.05, 11.45], [3.56, 4.1, 11.41], [0.7, 2.03, 11.41], [0.01, 1.02, 13.19], [2.87, 5.11, 13.19], [3.57, 1.02, 13.19], [0.7, 5.11, 13.19], [0.01, 4.09, 14.96], [2.87, 2.04, 14.96], [3.57, 4.09, 14.96], [0.7, 2.04, 14.96], [0.01, 1.02, 16.73], [2.87, 5.11, 16.73], [3.57, 1.02, 16.73], [0.7, 5.11, 16.73], [0.01, 4.09, 18.5], [2.87, 2.04, 18.5], [3.57, 4.09, 18.5], [0.7, 2.04, 18.5], [0.01, 1.02, 20.27], [2.87, 5.11, 20.27], [3.57, 1.02, 20.27], [0.7, 5.11, 20.27], [0.01, 4.09, 22.04], [2.87, 2.04, 22.04], [3.57, 4.09, 22.04], [0.7, 2.04, 22.04], [0.01, 1.02, 23.81], [2.87, 5.11, 23.81], [3.57, 1.02, 23.81], [0.7, 5.11, 23.81], [5.72, 4.07, 25.53], [2.86, 2.05, 25.54], [3.56, 4.09, 25.61], [0.7, 2.04, 25.61], [5.71, 1.0, 27.34], [2.85, 5.13, 27.35], [3.55, 1.03, 27.33], [0.69, 5.1, 27.33], [5.72, 4.06, 29.01], [2.86, 2.07, 29.02], [3.54, 4.13, 29.16], [0.68, 2.0, 29.13], [0.5, 4.71, 52.47], [0.54, 1.31, 52.63], [0.51, 1.54, 49.81], [0.55, 4.37, 49.67], [0.52, 4.61, 46.76], [0.55, 1.32, 46.62], [0.52, 1.54, 43.76], [0.55, 4.39, 43.63], [0.52, 4.61, 40.77], [0.55, 1.32, 40.63], [0.52, 1.54, 37.77], [0.55, 4.39, 37.64], [0.52, 4.66, 34.85], [0.56, 1.25, 34.69], [0.51, 1.53, 31.06], [0.64, 4.35, 31.7], [3.36, 1.64, 52.47], [3.4, 4.38, 52.63], [3.38, 4.6, 49.81], [3.41, 1.31, 49.67], [3.39, 1.54, 46.76], [3.42, 4.39, 46.62], [3.39, 4.61, 43.76], [3.42, 1.32, 43.63], [3.39, 1.54, 40.77], [3.42, 4.39, 40.63], [3.39, 4.61, 37.77], [3.42, 1.32, 37.64], [3.4, 1.59, 34.86], [3.42, 4.32, 34.71], [3.38, 4.49, 31.11], [3.5, 1.14, 31.57]], "relaxed_positions_A": [[5.6, 3.88, 8.11], [2.74, 2.25, 8.1], [3.57, 4.13, 7.86], [0.71, 2.0, 7.85], [0.01, 0.99, 9.61], [2.87, 5.14, 9.61], [3.57, 1.03, 9.65], [0.71, 5.1, 9.65], [0.0, 4.08, 11.45], [2.87, 2.05, 11.45], [3.56, 4.1, 11.41], [0.7, 2.03, 11.41], [0.01, 1.02, 13.19], [2.87, 5.11, 13.19], [3.57, 1.02, 13.19], [0.7, 5.11, 13.19], [0.01, 4.09, 14.96], [2.87, 2.04, 14.96], [3.57, 4.09, 14.96], [0.7, 2.04, 14.96], [0.01, 1.02, 16.73], [2.87, 5.11, 16.73], [3.57, 1.02, 16.73], [0.7, 5.11, 16.73], [0.01, 4.09, 18.5], [2.87, 2.04, 18.5], [3.57, 4.09, 18.5], [0.7, 2.04, 18.5], [0.01, 1.02, 20.27], [2.87, 5.11, 20.27], [3.57, 1.02, 20.27], [0.7, 5.11, 20.27], [0.01, 4.09, 22.04], [2.87, 2.04, 22.04], [3.57, 4.09, 22.04], [0.7, 2.04, 22.04], [0.01, 1.02, 23.81], [2.87, 5.11, 23.81], [3.57, 1.02, 23.81], [0.7, 5.11, 23.81], [5.72, 4.08, 25.54], [2.86, 2.06, 25.54], [3.56, 4.1, 25.61], [0.69, 2.04, 25.61], [5.72, 1.0, 27.35], [2.85, 5.13, 27.37], [3.56, 1.03, 27.32], [0.7, 5.1, 27.33], [5.71, 4.05, 29.01], [2.85, 2.08, 29.02], [3.54, 4.13, 29.17], [0.68, 2.0, 29.14], [0.61, 4.43, 52.32], [0.6, 1.02, 52.56], [0.6, 1.34, 49.68], [0.6, 4.13, 49.57], [0.6, 4.54, 46.48], [0.61, 1.15, 46.59], [0.6, 1.47, 43.57], [0.61, 4.25, 43.6], [0.6, 4.61, 40.61], [0.6, 1.23, 40.62], [0.59, 1.53, 37.49], [0.61, 4.32, 37.65], [0.57, 4.67, 34.78], [0.6, 1.27, 34.64], [0.55, 1.56, 31.09], [0.68, 4.39, 31.71], [3.47, 1.37, 52.32], [3.46, 4.09, 52.56], [3.47, 4.41, 49.68], [3.47, 1.06, 49.57], [3.46, 1.47, 46.48], [3.47, 4.21, 46.59], [3.46, 4.54, 43.57], [3.47, 1.18, 43.6], [3.46, 1.55, 40.61], [3.47, 4.29, 40.63], [3.45, 4.6, 37.5], [3.47, 1.25, 37.62], [3.44, 1.59, 34.76], [3.47, 4.33, 34.65], [3.41, 4.47, 31.13], [3.54, 1.12, 31.55]], "largest_force_eV_per_A": 0.016}, "notes_on_the_results": {"warnings": ["Spin–orbit coupling may close or invert GeTe's gap, so its edges may be out by a few tenths of an eV.", "In the joined cell, through much of the slab of GeTe, some distances between neighbours have changed by about 0.3 Å beyond any strain, so it may no longer have the structure that is named.", "The film is thin, and has vacuum above it, so one under an electrode could keep more polarisation. Where the cell is wide enough, it may have lost its field by splitting into columns that are polarised in opposite directions, in a pattern that depends on the cell and can differ between the joined cell and the film alone. The comparison with measurements had nearly rigid films, and doesn't test a freed one.", "In r²SCAN+rVV10 the joined cell has next to no gap, so charge may have passed between the crystals, which can keep the film polarised there. Its structure and bonding are less sure for that.", "The comparison with measurements had no search of the whole zone, and took every spin–orbit shift from r²SCAN, so it doesn't test how the edges of InN and GeTe are found here."], "why_null": "Values of valence_offset_eV, conduction_offset_eV, work_of_separation_J_per_m2, interface_dipole_eV and alignment that aren't known to be sound are left out."}, "run_times": ["structure search with the learned potential PET-MAD and D3 (84 atoms): 196 s on 16 vCPUs (AMD EPYC).", "r²SCAN+rVV10 potentials and edges of a bulk crystal in our DFT code, 2 runs (2 to 4 atoms): 3 to 4 s each on 16 vCPUs (AMD EPYC).", "HSE06 band edges of a bulk crystal in our DFT code, 2 runs (2 to 4 atoms): 5 to 6 s each on 16 vCPUs (AMD EPYC).", "r²SCAN+rVV10 relaxation of a slab in our DFT code, 3 runs (32 to 84 atoms): 37 to 180 s each on 16 vCPUs (AMD EPYC).", "r²SCAN+rVV10 single point of a slab in our DFT code, 3 runs (32 to 84 atoms): 22 to 99 s each on 16 vCPUs (AMD EPYC, Intel Xeon).", "r²SCAN+rVV10 single point of a slab in our DFT code, 3 runs (84 atoms): 158 to 361 s each on 16 vCPUs (Intel Xeon).", "r²SCAN+rVV10 single point of a slab in our DFT code, 4 runs (32 to 52 atoms): 59 to 162 s each on 8 vCPUs (Intel Xeon).", "potentials and band edges of a bulk crystal in our DFT code, in r²SCAN+rVV10, 2 runs (2 to 4 atoms): 5 to 15 s each on 16 vCPUs (Intel Xeon).", "r²SCAN+rVV10 relaxation of a slab in our DFT code, by its own optimiser, 2 runs (84 atoms): 141 to 340 s each on 32 vCPUs (Intel Xeon).", "r²SCAN+rVV10 relaxation of a slab in our DFT code, by its own optimiser, 2 runs (32 atoms): 54 to 167 s each on 16 vCPUs (Intel Xeon).", "HSE06 band edges of InN, at listed points and over the zone, in our DFT code (4 atoms): 10 s on 16 vCPUs (AMD EPYC).", "HSE06 band edges of InN over the zone, without and with spin–orbit coupling, each started from r²SCAN, in our DFT code (4 atoms): 100 s on 16 vCPUs (Intel Xeon).", "HSE06 band edges of GeTe, at listed points and over the zone, in our DFT code (2 atoms): 10 s on 16 vCPUs (AMD EPYC).", "HSE06 band edges of GeTe over the zone, without and with spin–orbit coupling, each started from r²SCAN, in our DFT code (2 atoms): 27 s on 16 vCPUs (Intel Xeon)."]}